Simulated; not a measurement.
{"what": "the Ga 2p XPS line, atom by atom", "series": ["the Ga 2p line in this stack, by the atom's bonds and depth, with typical atoms of the commonest and the most unlike bondings", "the Ga 2p line of Ga in each bonding at an interface, from that of the GaN there, by the stack"], "stack": "Al₂SiO₅ on GaN(0001)", "model": "The clean cell has 275 atoms and is 11.5 × 11.5 Å in the plane. It repeats 13 Å of GaN and 11 Å of amorphous Al₂SiO₅, with no vacuum. The cell is a periodic stack of 13 Å of GaN(0001), at its own r²SCAN lattice in the plane, and 11 Å of amorphous Al₂SiO₅, of about 2.8 g/cm³. The channel's two faces have 14 Ga–O, 7 N–Al, 5 N–Si, 3 N–H and 1 Ga–H bonds. The film has just enough oxygen to close every shell. The learned potentials NEP89 and PET-MAD melted the film and cooled it over about 110 ps, with restraints that kept the faces' chosen bonds, the layers and a small dipole, and kept it from crystallising. It was chosen from several such quenches for a clean gap and a weak field in the channel, in r²SCAN. r²SCAN made and undid 12 defects in it, to let it settle, and relaxed its atoms and its period. A real interface has many local structures, and this is only one model.", "method": "XPS binding energies by ΔSCF in VASP 6.6.1, with plane waves to 420 eV and PAW potentials, in the screened hybrid HSE06, the meta-GGA r²SCAN and the GGA PBEsol, each self-consistent. A binding energy is the total energy with one core electron taken from one atom, less the ground state's, with the atoms held. The valence electrons relax about the hole. The hole is spherical and has no spin, and the other core electrons are frozen, so there are no multiplets, spin–orbit splittings, satellites or widths. The structures were relaxed beforehand in our DFT code's HSE06. The runs have the one k-point (¼, ¼, ¼). The electron leaves the cell, and the hole's periodic images are removed by this study's own solution of Komsa and Pasquarello's model, with the layers' calculated optical permittivities. That leaves a lone hole at its nearest interface, with the thick layer on each side going on for ever, and with any layer of under 8.5 Å between them as it is. No layer has free carriers. The PAW files are Al_GW, Ga_d, H, N, O and Si_GW. VASP's warning from BRMIX comes once, as a charged cell's run starts from neutral atoms' densities, and is harmless there. Where mixing didn't settle, a run went on by direct minimisation, and any error from FEXCP is that first try's.", "known_errors": "Against measurements, this study's HSE06 values (r²SCAN's at metals) were off on average by 0.32 eV (28.4%) in 55 shifts of atoms at interfaces or defects (with the right sign in 50 of the 51 of 0.3 eV or more), 0.33 eV (12.1%) in 16 shifts between layers (with the right sign in 16 of the 16 of 0.3 eV or more) and 0.42 eV (42% of a typical shift of 1 eV) in 38 lines counted from another element's or from a metal's Fermi level. Our marks are 25% with nine right signs in ten for each of the first two groups, and 0.5 eV for the third. By those, the first misses. Without GeO₂'s values, whose miss led us to change Ge's PAW file, the first group was 0.29 eV (26.6%) off, and the first misses. 49 more measured values have no calculated one. A measured peak's assignment to a bonding is itself often inferred, and some were measured on another shell, as Ga's and Ge's 3d. Of the shifts in the first two groups, Ga's 6 were 0.39 eV (55%) off, too small. As a test of the frozen core, HSE06's shifts between gas molecules were set against all-electron ΔSCF in PySCF: Ga 2p was, on average over 2 shifts, 0.08 eV (5%) too large. In r²SCAN, a cell of twice the area moved six shifts in three clean stacks by up to 0.04 eV (4% of a shift of 1 eV), and a 4 × 4 mesh of k-points by up to 0.01. A shift between two layers includes this model's interface dipole. Its error can only be judged from the band offsets, which have the functional's own error too.", "conventions": "A shift is positive where the binding energy is higher, and counts from a layer's mean line in the clean stack: Ga 2p from that of the GaN. A mean line is that of the layer's regular inner atoms, with their mean initial state and the mean screening of up to three of them. A shift's initial-state part is that of the core's Kohn–Sham level in the ground state, and its final-state part is the rest, which comes from how the hole is screened. Each binding energy is calculated as a difference from the same line in a gas. A shift uses no measured value. The valence edge of GaN is its bulk's, at the layer's middle in the clean stack, in each functional's own bands, and a crystal's includes spin–orbit coupling. Its distance from this cell's last filled level is our DFT code's, with r²SCAN's for PBEsol. A measurement from the Fermi level is higher by that level's height over the edge. An IAO charge is an atom's charge in our DFT code's intrinsic atomic orbitals, in HSE06, without the hole. Atoms keep their numbers in the clean stack. A depth counts from the plane that divides two layers, which an interface's own atoms can lie on either side of. Interface 1 is the Ga face, (0001), of GaN under Al₂SiO₅. Interface 2 is the N face, (000-1), of GaN under Al₂SiO₅.", "mean_lines": [{"line": "Ga 2p", "layer": "GaN", "inner_atoms": 45, "of_which_a_hole_counts_in_the_mean": 1, "shift_eV": "the zero", "Ga 2p binding energy from the valence edge of GaN, less that of gaseous GaCl₃ from the vacuum, eV": {"HSE06": -11.12, "r²SCAN": -10.54, "PBEsol": -10.21}, "standard_deviation_of_their_initial_state_shifts_in_PBEsol_eV": 0.05, "slope_of_the_layer's_initial_state_shifts_along_z_in_PBEsol_eV_per_nm": 0.02, "part of the line that is screening by the other layers, in the continuum model, eV": 0.04}], "atoms_with_a_hole": [{"atom": "Ga85", "place": "6.1 Å into the GaN from interface 1", "bonds_angstrom": {"N67": 1.944, "N70": 1.944, "N71": 1.946, "N100": 1.954}, "iao_charge": 0.85, "Ga 2p shift, eV": {"HSE06": 0.0, "r²SCAN": 0.0, "PBEsol": 0.0}, "parts_of_PBEsol's_shift_eV": {"initial_state": 0.0, "final_state": 0.0}}, {"atom": "Ga140", "place": "0.9 Å into the GaN from interface 1", "bonds_angstrom": {"O155": 1.895, "N126": 1.922, "N122": 1.931, "N127": 1.948}, "iao_charge": 0.93, "Ga 2p shift, eV": {"HSE06": 0.24, "r²SCAN": 0.23, "PBEsol": 0.22}, "parts_of_PBEsol's_shift_eV": {"initial_state": -0.02, "final_state": 0.24}}, {"atom": "Ga150", "place": "0.9 Å into the GaN from interface 1", "bonds_angstrom": {"H165": 1.533, "N132": 1.953, "N134": 1.974, "N135": 1.975}, "iao_charge": 0.69, "Ga 2p shift, eV": {"HSE06": -0.23, "r²SCAN": -0.2, "PBEsol": -0.22}, "parts_of_PBEsol's_shift_eV": {"initial_state": -0.22, "final_state": 0.0}}, {"atom": "Ga30", "place": "1.7 Å into the GaN from interface 2", "bonds_angstrom": {"N12": 1.889, "N45": 1.915, "N14": 1.942, "N15": 1.953}, "iao_charge": 0.86, "Ga 2p shift, eV": {"HSE06": 0.08, "r²SCAN": 0.08, "PBEsol": 0.08}, "parts_of_PBEsol's_shift_eV": {"initial_state": 0.0, "final_state": 0.08}}], "agreement_of_the_functionals_on_those_shifts": {"margin": 0.1, "all methods": {"on_each_atom's_sign": {"agree": 2, "disagree": 0, "too_close_to_tell": 2}, "on_each_pair's_order": {"agree": 5, "disagree": 0, "too_close_to_tell": 1}}, "r²SCAN against HSE06": {"on_each_atom's_sign": {"agree": 2, "disagree": 0, "too_close_to_tell": 2}, "on_each_pair's_order": {"agree": 5, "disagree": 0, "too_close_to_tell": 1}, "mean_difference": 0.005, "mean_absolute_difference_as_percent_of_the_mean_size": 7.3, "mean_absolute_difference_in_changes_between_atoms_as_percent_of_their_mean_size": 8.1}, "PBEsol against HSE06": {"on_each_atom's_sign": {"agree": 2, "disagree": 0, "too_close_to_tell": 2}, "on_each_pair's_order": {"agree": 5, "disagree": 0, "too_close_to_tell": 1}, "mean_difference": -0.0025, "mean_absolute_difference_as_percent_of_the_mean_size": 5.5, "mean_absolute_difference_in_changes_between_atoms_as_percent_of_their_mean_size": 6.0}}, "PBEsol's initial-state shifts of all the Ga atoms, with no hole": [{"layer": "GaN", "bonded_to": "three N and one H", "atoms": 1, "mean_eV": -0.22}, {"layer": "GaN", "bonded_to": "four N", "atoms": 60, "mean_eV": 0.01, "range_eV": [-0.27, 0.39]}, {"layer": "GaN", "bonded_to": "three N and one O", "atoms": 14, "mean_eV": -0.05, "range_eV": [-0.44, 0.24]}], "median minutes for one hole on 32 CPUs, with each functional starting from the last one's orbitals": {"PBEsol": 6.4, "r²SCAN": 5.6, "HSE06": 47.1}, "run_times": ["single points of the ground state in VASP, in PBEsol, then r²SCAN, then HSE06 (275 atoms): 3,941 s on 32 vCPUs (AMD EPYC).", "single points with a core hole in VASP, in PBEsol, then r²SCAN, then HSE06, 4 runs (275 atoms): 3,177 to 4,174 s each on 32 vCPUs (AMD EPYC, Intel Xeon)."]}